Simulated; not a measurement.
{"formula": "Y2MgRh4Si3", "space_group": "P-4m2", "property": "plasma frequency and Fermi velocity", "method": {"name": "r²SCAN", "program": "The DFT code and BoltzTraP2 26.3.1", "known_error": "In our tests on 28 metals, its plasma frequencies missed the measured ones by 13% in the median and were mostly too high, most of all in the magnets Fe and FeSn, at 1.7 and 2.6 times the measured."}, "notes": ["BoltzTraP2 interpolated the bands from 765 irreducible k-points. The sums over the Fermi surface are at 300 K, without spin–orbit coupling. The plasma frequency is Drude's, unscreened. All electrons are taken to have one mean free path λ, which isn't calculated. Correlations that make electrons heavier are left out."], "values": {"plasma_frequency_eV": 3.85, "rms_fermi_velocity_1e5_m_per_s": 3.83, "resistivity_times_mean_free_path_1e-16_ohm_m2": 14.7, "lowest_plasma_frequency_eV": 3.35, "highest_plasma_frequency_eV": 4.08, "resistivity_times_mean_free_path_along_best_axis_1e-16_ohm_m2": 12.7, "resistivity_times_mean_free_path_along_worst_axis_1e-16_ohm_m2": 21.3}, "structure": {"cell": {"a": 4.068, "c": 10.214}, "sites": [["Y", "2g", 0, 0.5, 0.2556], ["Mg", "1a", 0, 0, 0], ["Rh", "1c", 0.5, 0.5, 0.5], ["Rh", "1d", 0, 0, 0.5], ["Rh", "2g", 0, 0.5, 0.8558], ["Si", "1b", 0.5, 0.5, 0], ["Si", "2g", 0, 0.5, 0.6246]], "relaxed_in": "r²SCAN", "starting_structure": "a guess, made by putting other elements into a known structure and scaling its cell"}, "ground_state": {"method": "r²SCAN", "program": "dft", "energy_above_hull_meV_per_atom": 32, "magnetic_order": "none"}, "notes_on_the_results": {"notes": ["The plasma frequency is 4.08 eV in the ab plane and 3.35 along c, with a root mean square of 3.85. On their own k-mesh, these sums have 0.66 states per eV and atom at the Fermi level.", "The resistivity times λ is 12.7 × 10⁻¹⁶ Ω m² in the ab plane and 21.3 along c, with a harmonic mean of 14.7."]}, "run_times": {"this_property": ["r²SCAN single point with band energies (10 atoms, 256 k-points, bands at 56 k-points): 24 s on 4 vCPUs (AMD EPYC).", "r²SCAN single point with band energies, 6 runs (10 atoms, 256 k-points): from 11 s (bands at 135 k-points) to 29 s (bands at 765 k-points) on 16 vCPUs (AMD EPYC), summing to 2.1 min.", "BoltzTraP2, band interpolation and Boltzmann transport, 4 runs (10 atoms, 7 bands): from 4 s (56 irreducible k-points) to 7 s (765 irreducible k-points) on 4 vCPUs (Intel Xeon), summing to 19 s.", "Together these used 36 vCPU-minutes."]}}